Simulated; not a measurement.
{"series": "Reactions with Al(N(CH3)2)3 in the gas: exchange of ligands, by its Al–N(CH3)2, at a precursor's CH3", "what_changes": "the precursor, which may be a fragment of one or the product of its earlier exchanges, and may never have been made", "about": "These values are gathered from the members' own records, and the series may have further members that aren't given here. A pair of members is compared in the methods that have both. The methods disagree on it if two put it in opposite orders, each by more than any stated margin, and it's otherwise too close to tell if one is within that margin. Signs are counted likewise. A percentage is null where the mean size is within the margin. Agreement between methods doesn't show that they're right.", "quantities": [{"quantity": "the reaction's enthalpy at 298 K, in kJ/mol", "methods_and_checks": ["Single points in def2-TZVPD in PySCF, on ωB97X-D3(BJ) structures (or in a few cases ωB97X-V's) that the learned potential OrbMol-v2 proposed, with harmonic thermal terms. Each is one reaction of free molecules in the gas, which was listed by rule, and the pair may react faster in another way. Against measurements on small molecules, ωB97M-V missed three of our five marks. Its reaction enthalpies are off by 7 kJ/mol on average (8%) in 27 cases with no transition metal, which passed, and by 20 (24%) in 14 with one, which missed. Its 16 rates of abstraction are off threefold on average, which passed. Its 12 other rates are off twentyfold, and their changes between like cases by 106%, which missed. The worst are its only two of transition metals: Ti(NMe2)4 with NH3 is ten million times too slow, for no known reason, and Fe(CO)4 with H2, which changes spin, 20,000 times too fast. Its 20 activation energies are off by 7 kJ/mol (42%), which missed. In that order CCSD(T), which lacks that Ti case, is off by 6%, 16%, elevenfold, eightfold and 21%. Four more cases have no calculated rate. Nearly all the rates are of silanes and germanes, and none is of Mo, W, Ru, Rh or Ir, nor of an exchange between centres, a silylation, an addition to an oxo or a transfer of O."], "members": [{"member": "Al(CH3)2Cl + Al(N(CH3)2)3 → Al(N(CH3)2)(CH3)Cl + Al(N(CH3)2)2(CH3)", "note": "Its own record has doubts.", "ωB97M-V": -12.1, "PW6B95-D3(BJ)": -11.6, "PBE0-D3(BJ)": -12.5, "r²SCAN-D4": -12.8}, {"member": "AlH(CH3)2 + Al(N(CH3)2)3 → AlH(N(CH3)2)(CH3) + Al(N(CH3)2)2(CH3)", "note": "Its own record has doubts.", "ωB97M-V": -19.4, "PW6B95-D3(BJ)": -18.9, "PBE0-D3(BJ)": -19.9, "r²SCAN-D4": -20.6}, {"member": "Ga(CH3)3 + Al(N(CH3)2)3 → Ga(N(CH3)2)(CH3)2 + Al(N(CH3)2)2(CH3)", "note": "Its own record has doubts.", "ωB97M-V": 13.6, "PW6B95-D3(BJ)": 13.9, "PBE0-D3(BJ)": 11.9, "r²SCAN-D4": 10.3}, {"member": "In(CH3)3 + Al(N(CH3)2)3 → In(N(CH3)2)(CH3)2 + Al(N(CH3)2)2(CH3)", "note": "Its own record has doubts.", "ωB97M-V": 36.2, "PW6B95-D3(BJ)": 36.4, "PBE0-D3(BJ)": 33.8, "r²SCAN-D4": 32.0}, {"member": "Pt(CH3)2(cod) + Al(N(CH3)2)3 → Pt(N(CH3)2)(CH3)(cod) + Al(N(CH3)2)2(CH3) (cod is 1,5-cyclooctadiene, C8H12)", "ωB97M-V": 82.6, "PW6B95-D3(BJ)": 77.3, "PBE0-D3(BJ)": 75.5, "r²SCAN-D4": 73.5}, {"member": "Pt(MeCp)(CH3)3 + Al(N(CH3)2)3 → Pt(N(CH3)2)(MeCp)(CH3)2 + Al(N(CH3)2)2(CH3) (MeCp is methylcyclopentadienyl, C6H7)", "ωB97M-V": 101.4, "PW6B95-D3(BJ)": 101.6, "PBE0-D3(BJ)": 100.0, "r²SCAN-D4": 95.9}, {"member": "Ti(CH3)Cl3 + Al(N(CH3)2)3 → Ti(N(CH3)2)Cl3 + Al(N(CH3)2)2(CH3)", "note": "Its own record has doubts.", "ωB97M-V": -42.0, "PW6B95-D3(BJ)": -47.0, "PBE0-D3(BJ)": -50.5, "r²SCAN-D4": -51.9}], "agreement": {"margin": 4.0, "all methods": {"on_each_member's_sign": {"agree": 7, "disagree": 0}, "on_each_pair's_order": {"agree": 21, "disagree": 0}}, "PW6B95-D3(BJ) against ωB97M-V": {"on_each_member's_sign": {"agree": 7, "disagree": 0}, "on_each_pair's_order": {"agree": 21, "disagree": 0}, "mean_difference": -1.23, "mean_absolute_difference_as_percent_of_the_mean_size": 3.9, "mean_absolute_difference_in_changes_between_members_as_percent_of_their_mean_size": 4.2}, "PBE0-D3(BJ) against ωB97M-V": {"on_each_member's_sign": {"agree": 7, "disagree": 0}, "on_each_pair's_order": {"agree": 21, "disagree": 0}, "mean_difference": -3.14, "mean_absolute_difference_as_percent_of_the_mean_size": 7.2, "mean_absolute_difference_in_changes_between_members_as_percent_of_their_mean_size": 5.6}, "r²SCAN-D4 against ωB97M-V": {"on_each_member's_sign": {"agree": 7, "disagree": 0}, "on_each_pair's_order": {"agree": 21, "disagree": 0}, "mean_difference": -4.84, "mean_absolute_difference_as_percent_of_the_mean_size": 11.0, "mean_absolute_difference_in_changes_between_members_as_percent_of_their_mean_size": 6.7}}}, {"quantity": "the enthalpy of the fastest path's highest saddle over the free reactants at 298 K, in kJ/mol", "methods_and_checks": ["Single points in def2-TZVPD in PySCF, on ωB97X-D3(BJ) structures (or in a few cases ωB97X-V's) that the learned potential OrbMol-v2 proposed, with harmonic thermal terms. Each is one reaction of free molecules in the gas, which was listed by rule, and the pair may react faster in another way. Against measurements on small molecules, ωB97M-V missed three of our five marks. Its reaction enthalpies are off by 7 kJ/mol on average (8%) in 27 cases with no transition metal, which passed, and by 20 (24%) in 14 with one, which missed. Its 16 rates of abstraction are off threefold on average, which passed. Its 12 other rates are off twentyfold, and their changes between like cases by 106%, which missed. The worst are its only two of transition metals: Ti(NMe2)4 with NH3 is ten million times too slow, for no known reason, and Fe(CO)4 with H2, which changes spin, 20,000 times too fast. Its 20 activation energies are off by 7 kJ/mol (42%), which missed. In that order CCSD(T), which lacks that Ti case, is off by 6%, 16%, elevenfold, eightfold and 21%. Four more cases have no calculated rate. Nearly all the rates are of silanes and germanes, and none is of Mo, W, Ru, Rh or Ir, nor of an exchange between centres, a silylation, an addition to an oxo or a transfer of O."], "members": [{"member": "Pt(MeCp)(CH3)3 + Al(N(CH3)2)3 → Pt(N(CH3)2)(MeCp)(CH3)2 + Al(N(CH3)2)2(CH3) (MeCp is methylcyclopentadienyl, C6H7)", "ωB97M-V": 73.7, "PW6B95-D3(BJ)": 62.9, "PBE0-D3(BJ)": 70.0, "r²SCAN-D4": 65.2}, {"member": "Ti(CH3)Cl3 + Al(N(CH3)2)3 → Ti(N(CH3)2)Cl3 + Al(N(CH3)2)2(CH3)", "note": "Its own record has doubts.", "ωB97M-V": -11.3, "PW6B95-D3(BJ)": -26.9, "PBE0-D3(BJ)": -18.4, "r²SCAN-D4": -10.9}], "agreement": {"margin": 4.0, "all methods": {"on_each_member's_sign": {"agree": 2, "disagree": 0}, "on_each_pair's_order": {"agree": 1, "disagree": 0}}, "PW6B95-D3(BJ) against ωB97M-V": {"on_each_member's_sign": {"agree": 2, "disagree": 0}, "on_each_pair's_order": {"agree": 1, "disagree": 0}, "mean_difference": -13.2, "mean_absolute_difference_as_percent_of_the_mean_size": 31.1, "mean_absolute_difference_in_changes_between_members_as_percent_of_their_mean_size": 5.6}, "PBE0-D3(BJ) against ωB97M-V": {"on_each_member's_sign": {"agree": 2, "disagree": 0}, "on_each_pair's_order": {"agree": 1, "disagree": 0}, "mean_difference": -5.4, "mean_absolute_difference_as_percent_of_the_mean_size": 12.7, "mean_absolute_difference_in_changes_between_members_as_percent_of_their_mean_size": 4.0}, "r²SCAN-D4 against ωB97M-V": {"on_each_member's_sign": {"agree": 2, "disagree": 0}, "on_each_pair's_order": {"agree": 1, "disagree": 0}, "mean_difference": -4.05, "mean_absolute_difference_as_percent_of_the_mean_size": 10.5, "mean_absolute_difference_in_changes_between_members_as_percent_of_their_mean_size": 10.5}}}]}